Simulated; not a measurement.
{"property": "nucleation of a metal on a surface: a small cluster, flat against heaped", "metal": "W", "atoms": 3, "substrate": "Ir(111)", "series": ["W clusters on Ir(111), by the number of atoms", "Clusters of 3 atoms on Ir(111), by the metal", "Clusters of 3 W atoms, by the substrate"], "slab": "The slab was cut from the bulk crystal, and its lowest 32 atoms are held. Its cell has 64 atoms.", "method": "Plane-wave PAW DFT, with a dipole correction, a 3×3 k-mesh and 0.15 eV of Gaussian smearing, from which the energies are extrapolated to none. r²SCAN+rVV10 (cutoff 570 eV) chose the structures. RPBE (420 eV) and PBEsol (420 eV) relaxed those again wherever they give a value, with no wider search. Each of these has its own lattice constant. In the DFT code each final energy had a search for lower electronic states with collinear spins, which doesn't try every magnetic order. There is no spin–orbit, zero-point or thermal term, and no vibrations were calculated. The free atom is in each method's lowest state, which needn't be the real atom's.", "search": "The learned potentials PET-MAD-S v1.6.0 and PET-OMat-S v1.0.0 (with D3) relaxed 200 random, grown and altered starts, and any that split or came within 4.3 Å of its periodic image was dropped. r²SCAN+rVV10 at 450 eV on a 2×2 k-mesh shifted off Γ began to relax 6 of their low structures, and went on with 1, of which 1 had the full settings. A potential also chose some of the relaxations' steps, but every structure here ends on DFT's own forces (at most 0.06 eV/Å, or 0.08 in the other relaxed methods).", "definitions": "A cluster is heaped if an atom sits on top of others, or stands over 1.2 Å above one and clearly further from the slab, so an upright one counts. Any other is called flat, and can be tilted, puckered or even three-dimensional. Either may be a saddle. One under which a bond of the slab has parted counts apart, as reacted. Reactions, alloying and defects weren't searched for. But for their difference, the energies are of the lower of flat and heaped, and a positive binding is a gain.", "known_errors": "This method missed our own marks against measurements. In r²SCAN+rVV10, dimers' binding on metals had a median error of 47% (0.09 eV; always guessing the measured median gives 34%), too strong in 6 of 14, with the right sign in 10 of 11 changes over 0.1 eV. Lone atoms' binding, nearly all on metals, had a median error of 26% (0.53 eV; always guessing the measured median gives 15%), too strong in 21 of 26, with the right sign in 48 of 62 changes over 0.1 eV. Whether the flat cluster of six is the lower gave the observed wetting in 50 of 59 pairs, and wrongly said 'wets' in 9 and 'does not wet' in 0, while guessing that metals alone are wetted gets 50. No nitride, silica or passivated face was among these. A search of twice the effort from another seed, on 25 random pairs of this sort, ended over 0.1 eV lower for 8 of 129 structures and as much higher for 1 (by at most 1.2 eV, or 11% of that one's binding against free atoms). It found 6 forms that the first hadn't, and missed 3. With a denser mesh (and a metal one layer thicker) or a wider sheet, the binding per atom of 12 clusters of four against free atoms moved by at most 0.09 eV (2%). Heaped less flat moved by at most 0.11 eV (10% of its mean size), but for one case whose new search missed the lowest heap, by 2.0 eV.", "energies_eV": {"binding per atom, against lone adatoms": {"r²SCAN+rVV10": 0.26, "RPBE": 0.21, "PBEsol": 0.3}, "binding of the last atom, against a lone adatom": {"r²SCAN+rVV10": 1.04, "RPBE": 0.95, "PBEsol": 1.16}, "energy per atom over the bulk metal": {"r²SCAN+rVV10": 1.43, "RPBE": 1.31, "PBEsol": 1.43}, "binding per atom, against free atoms": {"r²SCAN+rVV10": 6.92, "RPBE": 6.34, "PBEsol": 7.71}}, "agreement_on_the_sign": {"binding per atom, against lone adatoms": "all 3 methods agree"}, "forms_not_found": {"heaped": "The potentials' search gave no heaped structure, so DFT tried none."}, "structures_in_r²SCAN+rVV10": {"surface_cell_ang": [[10.84, 0.0], [5.42, 9.39]], "flat": {"shape": "planar", "raised_atoms": 0, "distances_between_neighbours_ang": [2.5, 2.5, 2.5], "each_atom's_nearest_in_the_slab_ang": ["Ir 2.50, Ir 2.50, Ir 2.66", "Ir 2.50, Ir 2.50, Ir 2.66", "Ir 2.50, Ir 2.50, Ir 2.66"], "heights_over_the_clean_slab's_highest_atom_but_H_ang": [2.07, 2.07, 2.07], "largest_move_of_a_slab_atom_but_H_ang": 0.13, "bader_charge_e": 1.74, "atoms'_Hirshfeld_moments_muB": [0.0, 0.0, 0.0], "moment_of_the_cell_muB": 0.0, "work_function_eV": 4.07, "binding_within_the_cluster_lifted_off_and_frozen_eV": 6.86, "binding_of_that_frozen_cluster_to_the_slab_eV": 13.91, "distance_to_its_periodic_image_ang": 8.3, "atoms_from_its_middle_ang": ["W 0.00 -1.45 0.00", "W 1.25 0.72 0.00", "W -1.25 0.72 0.00"], "nearest_slab_atoms_ang": ["Ir -1.42 -0.82 -1.96", "Ir 1.42 -0.82 -1.96", "Ir 0.00 1.64 -1.96", "Ir 0.00 -3.19 -2.00", "Ir -2.77 1.60 -2.00", "Ir 2.77 1.60 -2.00"]}}, "lone_adatom": {"binding_against_the_free_atom_eV": {"r²SCAN+rVV10": 6.66, "RPBE": 6.13, "PBEsol": 7.41}, "in_r²SCAN+rVV10": {"each_atom's_nearest_in_the_slab_ang": ["Ir 2.34, Ir 2.34, Ir 2.34"], "heights_over_the_clean_slab's_highest_atom_but_H_ang": [1.74], "largest_move_of_a_slab_atom_but_H_ang": 0.18, "bader_charge_e": 0.86, "atoms'_Hirshfeld_moments_muB": [0.0], "moment_of_the_cell_muB": 0.0, "work_function_eV": 4.56}}, "free_atom's_unpaired_electrons": {"r²SCAN+rVV10": 6.0, "RPBE": 6.0, "PBEsol": 6.0}, "bulk_metal_cohesive_energy_eV": {"r²SCAN+rVV10": 8.35, "RPBE": 7.65, "PBEsol": 9.14}, "clean_slab_in_r²SCAN+rVV10": {"work_function_eV": 5.57}, "other_runs": "Those of the lone adatom, the clean slab and the other references are in this pair's record of two atoms, and each smaller cluster's in its own.", "run_times": ["search for a cluster's structures on the learned potential PET-MAD-S v1.6.0 (67 atoms): 304 s on 8 vCPUs (AMD EPYC).", "search for a cluster's structures on the learned potential PET-OMat-S v1.0.0 (67 atoms): 140 s on 8 vCPUs (Intel Xeon).", "r²SCAN+rVV10 points of a first look at a cluster (first steps chosen on PET-MAD-S v1.6.0, corrected to them), in the DFT code, 3 runs (67 atoms): 407 to 513 s each on 8 vCPUs (AMD EPYC 9755, Intel Xeon).", "r²SCAN+rVV10 points of a first look at a cluster (first steps chosen on PET-OMat-S v1.0.0, corrected to them), in the DFT code, 3 runs (67 atoms): 387 to 1,487 s each on 8 vCPUs (AMD EPYC 9755, Intel Xeon).", "r²SCAN+rVV10 points that relax a cluster, with the search for lower states (first steps chosen on PET-MAD-S v1.6.0, corrected to them), in the DFT code (67 atoms): 897 s on 16 vCPUs (AMD EPYC).", "RPBE points that relax a cluster, with the search for lower states (first steps chosen on PET-MAD-S v1.6.0, corrected to them), in the DFT code (67 atoms): 250 s on 16 vCPUs (AMD EPYC).", "PBEsol points that relax a cluster, with the search for lower states (first steps chosen on PET-MAD-S v1.6.0, corrected to them), in the DFT code (67 atoms): 251 s on 16 vCPUs (AMD EPYC).", "r²SCAN+rVV10 single points of a cluster lifted off its slab, with the search for lower states, in the DFT code (3 atoms): 530 s on 8 vCPUs (AMD EPYC 9755)."]}